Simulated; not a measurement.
{"title": "Ni dissolved in V₂AlC", "series": ["Guests in V₂AlC, between the sites", "Guests in V₂AlC, on the Al site", "Guests in V₂AlC, on the C site", "Guests in V₂AlC, on the V site", "Ni in conducting carbides, between the sites", "Ni in conducting carbides, on a metal's site", "Ni in conducting carbides, on a non-metal's site"], "method": "Plane-wave PAW DFT in our DFT code, in a neutral periodic cell of the ideal crystal, of fixed size, at 0 K, with no zero-point energy or spin–orbit coupling. The learned potential PET-OMat-S 1.0 proposed starting structures, and gives none of the values. r²SCAN relaxed them with quicker settings: a 2×2×2 k-mesh, a smearing of 0.2 eV, coarser grids, larger cores for a host's late metals, and plane waves that fade out around 390 eV. r²SCAN's energies are single points at those structures, on a 6×6×5 mesh (interpolated from a coarser one) with that cutoff at 510 eV and a search for lower electronic and magnetic states, and are extrapolated from a smearing of 0.1 eV to none. PBEsol, RPBE and optB86b-vdW gave single points on the coarse mesh, with spin only where r²SCAN has moments and with those structures stretched to each one's own lattice, and take r²SCAN's correction for the mesh.", "definitions": "A solution energy is that of putting one guest atom in the crystal, and is positive where that costs energy. The guest comes from face-centred cubic Ni, whose atoms' moments, in μB, are 0.7 in r²SCAN, 0.6 in PBEsol, 0.7 in RPBE and 0.6 in optB86b-vdW. A removed host atom joins its own pure element (body-centred cubic V; face-centred cubic Al; diamond), so energies for different sites aren't for one equilibrium. A relaxation volume is by how much the defect would swell the crystal at a fixed shape (which the bulk modulus also assumes), from the cell's pressure. The strain energy is roughly what that swelling would take off the solution energy, and hasn't been taken off.", "known_errors": "These solution energies haven't been checked against measurements. In tests, a final mesh 1.6 times as dense moved 9 solution energies by 0.03 eV on average (0.9% of their size, and 0.06 eV at most). Cells of twice the size moved 15 solution energies by 0.05 eV on average (1.4% of their size, and 0.19 eV at most). VASP in our DFT code's place moved 9 solution energies by 0.01 eV on average (0.3% of their size, and 0.03 eV at most).", "host": {"name": "V₂AlC", "structure": "layered MAX phase", "space_group": "P6_3/mmc (194)", "r²SCAN lattice constants, Å": [2.886, 2.886, 13.119], "r²SCAN bulk modulus, GPa": 185, "supercell": "128 sites, at least 11.54 Å from their images", "formation energy, eV per atom": {"r²SCAN": -0.62, "PBEsol": -0.58, "RPBE": -0.56, "optB86b-vdW": -0.57}}, "sites": {"on the V site": {"solution energy, eV": {"against pure V": {"r²SCAN": 1.79, "PBEsol": 1.78, "RPBE": 1.69, "optB86b-vdW": 1.73}}, "agreement": "r²SCAN, PBEsol, RPBE and optB86b-vdW put it from 1.69 to 1.79 eV, a spread of 6% of r²SCAN's value.", "in r²SCAN": {"guest's nearest atoms' distances, Å": {"C": [2.05, 2.05, 2.05], "Al": [2.64, 2.64, 2.64]}, "guest's moment, μB": 0.0, "relaxation volume, Å³": -1.1, "those distances in the perfect crystal, Å": {"C": [2.01, 2.01, 2.01]}, "guest's distance from the site, Å": 0.07, "largest move of a host atom, Å": 0.04, "strain energy of the fixed cell, eV": 0.0, "atoms around the guest (x y z from it, Å)": "C 0.00 -1.68 -1.17; C -1.45 0.84 -1.17; C 1.45 0.84 -1.17; Al -1.41 -0.81 2.08; Al 1.41 -0.81 2.08; Al 0.00 1.63 2.08; V 1.42 -0.82 -2.29; V 0.00 1.64 -2.29; V -1.42 -0.82 -2.29; V 2.87 0.01 -0.08; V 1.44 2.48 -0.08; V 1.43 -2.49 -0.07; V -1.44 2.48 -0.07; V -1.43 -2.49 -0.08; V -2.87 0.01 -0.08"}}, "on the Al site": {"solution energy, eV": {"against pure Al": {"r²SCAN": 0.9, "PBEsol": 0.76, "RPBE": 0.65, "optB86b-vdW": 0.74}}, "agreement": "r²SCAN, PBEsol, RPBE and optB86b-vdW put it from 0.65 to 0.90 eV, a spread of 28% of r²SCAN's value.", "in r²SCAN": {"guest's nearest atoms' distances, Å": {"V": [2.73, 2.73, 2.73, 2.73, 2.73, 2.73], "Al": [2.77, 2.77, 2.77, 2.77, 2.77, 2.78]}, "guest's moment, μB": 0.0, "relaxation volume, Å³": -2.0, "those distances in the perfect crystal, Å": {"V": [2.72, 2.72, 2.72, 2.72, 2.72, 2.72], "Al": [2.89, 2.89, 2.89, 2.89, 2.89, 2.89]}, "guest's distance from the site, Å": 0.0, "largest move of a host atom, Å": 0.12, "strain energy of the fixed cell, eV": 0.0, "atoms around the guest (x y z from it, Å)": "V 1.42 0.82 2.18; V 1.42 0.82 -2.18; V 0.00 -1.65 -2.17; V 0.00 -1.65 2.17; V -1.43 0.82 -2.17; V -1.43 0.82 2.17; Al 2.77 -0.01 0.00; Al 1.38 2.40 0.00; Al 1.39 -2.40 0.00; Al -1.39 -2.40 0.00; Al -2.77 -0.01 0.00; Al -1.39 2.40 0.00"}}, "on the C site": {"solution energy, eV": {"against pure C": {"r²SCAN": 4.86, "PBEsol": 4.74, "RPBE": 4.49, "optB86b-vdW": 4.63}}, "agreement": "r²SCAN, PBEsol, RPBE and optB86b-vdW put it from 4.49 to 4.86 eV, a spread of 8% of r²SCAN's value.", "in r²SCAN": {"guest's nearest atoms' distances, Å": {"V": [2.09, 2.09, 2.09]}, "guest's moment, μB": 0.0, "relaxation volume, Å³": 12.6, "those distances in the perfect crystal, Å": {"V": [2.01, 2.01, 2.01, 2.01, 2.01, 2.01]}, "guest's distance from the site, Å": 1.08, "largest move of a host atom, Å": 0.44, "strain energy of the fixed cell, eV": 0.06, "atoms around the guest (x y z from it, Å)": "V 1.80 1.04 -0.15; V -1.81 1.04 -0.15; V -0.01 -2.09 -0.15; V -1.42 -0.82 2.18; V 1.42 -0.82 2.18; V 0.00 1.64 2.18; Al -0.01 1.66 -2.18; Al 1.44 -0.84 -2.18; Al -1.45 -0.84 -2.18; C 2.91 -0.01 1.10; C 1.45 2.53 1.10; C 1.46 -2.52 1.10; C -1.46 2.52 1.10; C -1.47 -2.52 1.10; C -2.92 -0.01 1.10; V 2.88 -1.67 -0.02; V 0.00 3.33 -0.02; V -2.89 -1.67 -0.02"}}, "added, as an interstitial": {"solution energy, eV": {"r²SCAN": 1.45, "PBEsol": 1.43, "RPBE": 1.38, "optB86b-vdW": 1.34}, "agreement": "r²SCAN, PBEsol, RPBE and optB86b-vdW put it from 1.34 to 1.45 eV, a spread of 8% of r²SCAN's value.", "in r²SCAN": {"form": "The guest lies off the sites, 1.66 Å from the nearest.", "guest's nearest atoms' distances, Å": {"Al": [2.1, 2.11, 2.11], "V": [2.69, 2.69, 2.69, 2.69, 2.69, 2.69]}, "guest's moment, μB": 0.0, "relaxation volume, Å³": 10.4, "atoms around the guest (x y z from it, Å)": "Al 1.82 1.05 0.00; Al -1.82 1.05 0.00; Al 0.00 -2.11 0.00; V 0.00 1.65 2.13; V 1.43 -0.83 2.13; V 0.00 1.65 -2.13; V 1.43 -0.83 -2.13; V -1.43 -0.83 2.13; V -1.43 -0.83 -2.13; C 0.00 0.00 3.27; C 0.00 0.00 -3.27; Al -2.89 -1.67 0.00; Al 0.00 3.34 0.00; Al 2.89 -1.67 0.00", "strain energy of the fixed cell, eV": 0.04}}}, "run_times": ["r²SCAN relaxation of the perfect supercell, in our DFT code (128 atoms): 65 s on 16 vCPUs (AMD EPYC).", "r²SCAN single points at the full cutoff, on the fine mesh with a search for lower electronic states, and on the coarse mesh, in our DFT code, 7 runs (128 to 129 atoms): 538 to 3,534 s each on 32 vCPUs (AMD EPYC, Intel Xeon).", "single points in PBEsol, RPBE, optB86b-vdW, in our DFT code, 5 runs (128 to 129 atoms): 156 to 4,341 s each on 8 vCPUs (AMD EPYC, Intel Xeon).", "relaxations of a reference crystal or molecule in each functional, in our DFT code, 10 runs (1 to 8 atoms): 5 to 65 s each on 8 vCPUs (AMD EPYC, Intel Xeon).", "a search for single sites' forms with the learned potential PET-OMat-S 1.0, which only proposes structures, 3 runs (128 atoms): 59 to 114 s each on 4 vCPUs (Intel Xeon).", "r²SCAN relaxations of one site, in our DFT code, 3 runs (128 atoms): 296 to 657 s each on 8 vCPUs (AMD EPYC, Intel Xeon).", "a search for forms and paths with the learned potential PET-OMat-S 1.0, which only proposes structures (129 atoms): 1,444 s on 8 vCPUs (AMD EPYC).", "a stretch of the search for the lowest path, which is many r²SCAN relaxations and elastic bands, in our DFT code, 3 runs (129 atoms): 1,990 to 3,039 s each on 16 vCPUs (AMD EPYC).", "single points in HSE06, in our DFT code (129 atoms): 61 s on one H100."]}